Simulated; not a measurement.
{"material": "P6₃/mmc Zr₂InN(0001) on P-3m1 Ho₂O₂Se(0001)", "family": "metals on semiconductors and insulators", "design": {"substrate": "Ho2O2Se", "film": "Zr2InN", "fit": 1}, "method": "One abrupt interface between two stoichiometric slabs in vacuum, at 0 K, with the film strained to the substrate. Indices are on the axes of each space group's standard setting. Each crystal was relaxed beforehand in r²SCAN+rVV10 in VASP. The learned potential PET-MAD ranked its faces and endings, and with D3 chose the arrangement, and but for magnetic metals and some other magnets set the film's thinning and inner displacements and each slab's far face, which DFT holds as they are. r²SCAN+rVV10 in our DFT code (PAW, 480 eV, dipole correction) relaxed up to 6 Å on each side of the interface, and the same atoms of each slab alone, for up to three pairs of endings. The values are those of the pair with the highest work of separation less the cost of its two cuts, which is the potential's less what the bare slabs gain in DFT. Band edges are those of the unstrained bulk crystals in HSE06, plus any spin–orbit shift from r²SCAN in VASP, lined up by the atoms' potentials in each slab's middle, and followed to the interface along any field there.", "check_against_measurements": {"summary": "The barriers were compared with published measurements on 249 pairs, whatever face was measured and with a pair's two barriers related by its measured gap, and were 0.45 eV off for electrons and 0.53 for holes (root mean square), with the largest misses on wide gaps. Their differences between two substrates under one metal beat predicting none, though for electrons only narrowly without the gaps of over 5 eV, but those between two metals on one substrate didn't: they were 0.44 eV off against 0.38, though 70% of those measured at 0.2 eV or more had the right sign. The works were compared with those of 62 pairs, mostly from liquid drops on ceramics or glass and then raised by 28% (the median by which the solid metals' calculated surface energies exceed their liquids' measured surface tensions), and were 0.76 J/m² too high on average, most of all on nitrides, SiC and diamond, and their differences were worse than predicting none (1.04 against 0.54 J/m²). The dipole is unchecked. Where two metals' barriers were calculated to differ by 0.65 eV or more, the measured difference was typically a third of that, so a ranking of metals is the calculation's, and may not hold in real contacts. The 25 electron barriers that were calculated at 0.6 eV or less, with 1.5 eV or more for holes, were 0.5 eV too low on average. About a fifth of the library was added after this comparison: most of its magnets, ordered alloys and semimetals, every crystal of over 24 atoms, and those with Pr, Nd or a noble gas. Eleven electron barriers with those metals, seven of them Cr's, were then 0.77 eV off, or 0.43 without Cr on BN, which was 2.2 eV too low. Three more were stopped unfinished.", "properties": {"electron barrier": {"bar": "missed, with an error in a change of substrate of 0.63 eV, against a bar of 0.40 and 1.31 for predicting no change", "least_change_taken_as_resolved": "0.65 eV"}, "hole barrier": {"bar": "missed, with an error in a change of substrate of 0.80 eV, against a bar of 0.40 and 1.71 for predicting no change", "least_change_taken_as_resolved": "0.8 eV"}}, "failed": {"a barrier's change between two metals on one substrate": "an error of 0.44 eV, against a bar of 0.40 and 0.38 for predicting no change", "work of separation": "an error in a change of 1.04 J/m², against a bar of 0.45 and 0.54 for predicting no change"}}, "known_limit": "Against measurements of liquid metals on crystals with a gap, this method's works of separation did worse than predicting no change. They are those of ideal, clean faces, and can be many times the measured ones, above all on diamond, SiC and nitrides. Where our DFT code holds a lanthanide's 4f shell in the core, it uses pslibrary's PAW files with an added f projector. That projector was set by agreement with VASP, so a repeat in VASP isn't wholly independent.", "warnings": ["The 4f electrons of Ho are held in the core, as for a trivalent atom, by pslibrary's PAW files with an added f projector that was set by agreement with VASP.", "Nothing tests how far the two crystals would react in time, or whether this interface could be grown. Other faces, endings or oxygen contents can give very different values."], "caution": "Some of these results are doubtful; see the notes after them.", "substrate": {"formula": "Ho2O2Se", "space_group": "P-3m1", "lattice_lengths_A": [3.79, 3.79, 6.744], "face": "(0001)", "cells_in_the_ending": 1, "outer_planes_before_relaxing": "O, Ho at 0.6 Å, Se at 2.5 Å", "on_the_relaxed_bare_face": "each element's outermost atom lies at a depth of 0.0 Å for O, 0.6 Å for Ho and 2.5 Å for Se", "hse06_gap_eV": 2.96, "r2scan_rvv10_gap_without_spin_orbit_coupling_eV": 2.48, "spin_orbit_coupling_included": true, "bare_ionisation_energy_eV": 4.87, "bare_electron_affinity_eV": 1.91}, "film": {"formula": "Zr2InN", "space_group": "P6_3/mmc", "lattice_lengths_A": [3.285, 3.285, 14.876], "face": "(0001)", "cells_in_the_ending": 1, "outer_planes_before_relaxing": "Zr, N at 1.3 Å, Zr at 2.5 Å", "on_the_relaxed_bare_face": "each element's outermost atom lies at a depth of 0.0 Å for Zr, 1.2 Å for N and 4.9 Å for In", "note": "The lattice lengths are the unstrained crystal's, and the bare levels the strained film's.", "bare_work_function_eV": 4.57}, "fit": "4 cells of Zr₂InN(0001) on 3 of Ho₂O₂Se(0001), with [2-1-10] along [1-100], in 37.3 Å² and 77 atoms; the film is strained by −0.1% and −0.1% in the plane and +0.0% along its normal", "values": {"electron_barrier_eV": 0.31, "hole_barrier_eV": 2.66, "work_of_separation_J_per_m2": 1.68, "shortest_distance_across_A": 2.23, "interface_dipole_eV": 2.36}, "standard_errors": {"electron_barrier_eV": 0.2, "hole_barrier_eV": 0.2, "interface_dipole_eV": 0.2}, "definitions": {"electron_barrier_eV": "The substrate's conduction edge less the Fermi level.", "hole_barrier_eV": "The Fermi level less the substrate's valence edge.", "work_of_separation_J_per_m2": "The energy to part the interface into two relaxed slabs, with the film still strained.", "shortest_distance_across_A": "The shortest distance between an atom of the substrate and one of the film.", "interface_dipole_eV": "How far joining raises the film's levels against the substrate's, from where a common vacuum level puts them.", "standard_errors": "Rough allowances for tied endings, a field in a slab, charge in r²SCAN's bands or a semimetal's gap on the k-mesh. They aren't statistical, and leave out the method's own error."}, "search": ["the learned potential PET-MAD, with D3's dispersion, relaxed 32 placings of 2 pairs of endings, and has a work of separation of 1.85 J/m² for this one", "Ho₂O₂Se ends, before relaxing and in one cell of its face, in O, Ho at 0.6 Å, Se at 2.5 Å", "Zr₂InN ends, before relaxing and in one cell of its face, in Zr, N at 1.3 Å, Zr at 2.5 Å", "the potential has no spin, and was given Y in place of Ho"], "other_endings": ["in the same DFT with Zr₂InN ending in In, Zr at 2.5 Å, which ranks 1.09 J/m² behind: electron barrier 1.78 eV, hole barrier 1.18 eV, dipole +0.35 eV and work of separation 0.61 J/m², with a bare work function of 4.04 eV for Zr₂InN and In–O nearest across (its joined cell's furthest atom, of In, moved 0.21 Å)"], "bonding": "shortest distance across 2.23 Å (Zr–O, the film's atom first); contacts within 1.17 times their covalent radii and 0.7 Å of both atoms' shortest: Zr–O 18.8 per nm² at 2.23–2.56 Å, Zr–Ho 8.0 per nm² at 2.97 Å", "structure": {"cell_A": [[0.0, 6.564, 0.0], [-5.684, -3.282, 0.0], [0.0, 0.0, 48.0]], "symbols": "O Ho Se Ho O O Ho Se Ho O O Ho Se Ho O O Ho Se Ho O O Ho Se Ho O O Ho Se Ho O O Ho Se Ho O O Ho Se Ho O O Ho Se Ho O In Zr N Zr In Zr N Zr In Zr N Zr In Zr N Zr In Zr N Zr In Zr N Zr In Zr N Zr In Zr N Zr", "substrate_atoms": 45, "positions_from_the_learned_potential_A": [[-3.79, 2.19, 7.39], [-1.9, 1.09, 7.97], [-3.79, 0.0, 9.97], [-3.79, 2.19, 11.97], [-1.89, 1.09, 12.55], [-3.79, 2.19, 14.24], [-1.89, 1.09, 14.8], [-3.79, 0.0, 16.77], [-3.79, 2.19, 18.73], [-1.89, 1.09, 19.3], [-3.79, 2.19, 20.99], [-1.9, 1.1, 21.52], [-3.79, 0.04, 23.56], [-3.8, 2.25, 25.43], [-1.9, 1.1, 26.61], [-0.0, 2.19, 7.39], [-3.79, 4.37, 7.97], [-0.0, 0.0, 9.97], [-0.0, 2.19, 11.97], [-3.79, -2.19, 12.55], [-0.0, 2.19, 14.24], [-3.79, -2.19, 14.8], [0.0, 0.0, 16.77], [-0.0, 2.19, 18.73], [-3.79, -2.19, 19.3], [-0.0, 2.19, 20.99], [-3.79, -2.19, 21.52], [-0.04, -0.02, 23.56], [-5.63, -1.12, 25.43], [-3.79, 4.37, 25.97], [-1.89, 5.47, 7.39], [-0.0, 4.37, 7.97], [-1.9, 3.28, 9.97], [-1.9, -1.1, 11.97], [-0.0, 4.38, 12.55], [-1.89, 5.47, 14.24], [-0.0, 4.38, 14.8], [-1.89, 3.28, 16.77], [-1.89, 5.47, 18.73], [-0.0, 4.38, 19.3], [-1.89, 5.47, 20.99], [-0.0, 4.38, 21.52], [-1.86, 3.26, 23.56], [-1.95, 5.43, 25.43], [-0.0, 4.38, 26.58], [-4.74, 2.74, 40.61], [-3.8, 1.1, 38.11], [-0.01, 4.39, 36.89], [-4.75, 2.74, 35.62], [-3.8, 1.1, 33.15], [-4.74, 2.74, 30.69], [-0.01, 4.38, 29.46], [-3.83, 1.04, 28.2], [-4.74, -0.54, 40.61], [-3.8, -2.18, 38.11], [-0.01, 1.1, 36.89], [-4.75, -0.54, 35.62], [-3.8, -2.18, 33.15], [-4.74, -0.55, 30.69], [-0.03, 1.12, 29.46], [-3.8, -2.18, 28.1], [-1.9, 4.38, 40.61], [-0.96, 2.74, 38.11], [-2.85, 2.74, 36.89], [-1.9, 4.39, 35.62], [-0.95, 2.74, 33.15], [-1.9, 4.38, 30.69], [-2.85, 2.7, 29.46], [-0.99, 2.79, 28.2], [-1.9, 1.1, 40.61], [-0.96, -0.54, 38.11], [-2.85, -0.54, 36.89], [-1.9, 1.1, 35.62], [-0.95, -0.54, 33.15], [-1.9, 1.1, 30.71], [-2.81, -0.53, 29.46], [-0.89, 6.02, 28.2]], "relaxed_positions_A": [[-3.79, 2.19, 7.39], [-1.9, 1.09, 7.97], [-3.79, 0.0, 9.97], [-3.79, 2.19, 11.97], [-1.89, 1.09, 12.55], [-3.79, 2.19, 14.24], [-1.89, 1.09, 14.8], [-3.79, 0.0, 16.77], [-3.79, 2.19, 18.73], [-1.89, 1.09, 19.3], [-3.79, 2.19, 20.99], [-1.9, 1.09, 21.54], [-3.79, 0.04, 23.52], [-3.8, 2.25, 25.43], [-1.89, 1.09, 26.5], [0.0, 2.19, 7.39], [-3.79, 4.37, 7.97], [-0.0, 0.0, 9.97], [-0.0, 2.19, 11.97], [-3.79, -2.19, 12.55], [0.0, 2.19, 14.24], [-3.79, -2.19, 14.8], [0.0, 0.0, 16.77], [0.0, 2.19, 18.73], [-3.79, -2.19, 19.3], [0.0, 2.19, 20.99], [-3.79, -2.19, 21.55], [-0.04, -0.02, 23.52], [-5.62, -1.12, 25.42], [-3.79, 4.38, 25.82], [-1.89, 5.47, 7.39], [-0.0, 4.37, 7.97], [-1.9, 3.28, 9.97], [-1.9, -1.1, 11.97], [0.0, 4.38, 12.55], [-1.89, 5.47, 14.24], [0.0, 4.38, 14.8], [-1.89, 3.28, 16.77], [-1.89, 5.47, 18.73], [0.0, 4.38, 19.3], [-1.89, 5.47, 20.99], [-0.0, 4.38, 21.54], [-1.86, 3.26, 23.52], [-1.95, 5.43, 25.42], [-0.0, 4.38, 26.4], [-4.74, 2.74, 40.56], [-3.8, 1.1, 38.06], [-0.01, 4.38, 36.84], [-4.74, 2.74, 35.57], [-3.79, 1.1, 33.1], [-4.74, 2.74, 30.62], [-0.01, 4.38, 29.37], [-3.82, 1.04, 28.14], [-4.74, -0.54, 40.56], [-3.8, -2.18, 38.06], [-0.01, 1.1, 36.84], [-4.74, -0.54, 35.57], [-3.79, -2.19, 33.1], [-4.74, -0.54, 30.62], [-0.01, 1.13, 29.42], [-3.79, -2.19, 28.05], [-1.89, 4.38, 40.56], [-0.96, 2.74, 38.06], [-2.85, 2.74, 36.84], [-1.9, 4.38, 35.57], [-0.95, 2.74, 33.1], [-1.89, 4.38, 30.63], [-2.87, 2.71, 29.42], [-0.99, 2.78, 28.13], [-1.89, 1.1, 40.56], [-0.96, -0.54, 38.06], [-2.85, -0.54, 36.84], [-1.9, 1.1, 35.57], [-0.95, -0.55, 33.1], [-1.9, 1.1, 30.64], [-2.82, -0.55, 29.41], [-0.89, 6.02, 28.14]], "largest_force_eV_per_A": 0.057}, "notes_on_the_results": {"warnings": ["The Fermi level has reached r²SCAN's own conduction band, whose carriers hold it back, so the barriers are less sure. The edges are read just behind the relaxed atoms."]}, "run_times": ["structure search with the learned potential PET-MAD and D3 (77 atoms): 104 s on 16 vCPUs (AMD EPYC).", "r²SCAN+rVV10 potentials and edges of a bulk crystal in our DFT code (5 atoms): 5 s on 16 vCPUs (AMD EPYC).", "HSE06 band edges of a bulk crystal in our DFT code (5 atoms): 34 s on 16 vCPUs (AMD EPYC).", "r²SCAN+rVV10 relaxation of a slab in our DFT code, 5 runs (32 to 77 atoms): 34 to 225 s each on 16 vCPUs (AMD EPYC).", "r²SCAN+rVV10 single point of a slab in our DFT code, 5 runs (32 to 77 atoms): 23 to 264 s each on 16 vCPUs (AMD EPYC, Intel Xeon)."]}